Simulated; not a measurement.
{"formula": "Hf3Cu6Ga5", "space_group": "Immm", "property": "plasma frequency and Fermi velocity", "method": {"name": "r²SCAN", "program": "The DFT code and BoltzTraP2 26.3.1", "known_error": "In our tests on 28 metals, its plasma frequencies missed the measured ones by 13% in the median and were mostly too high, most of all in the magnets Fe and FeSn, at 1.7 and 2.6 times the measured."}, "notes": ["BoltzTraP2 interpolated the bands from 3278 irreducible k-points. The sums over the Fermi surface are at 300 K, without spin–orbit coupling. The plasma frequency is Drude's, unscreened. All electrons are taken to have one mean free path λ, which isn't calculated. Correlations that make electrons heavier are left out."], "structure": {"cell": {"a": 4.048, "b": 8.746, "c": 11.663}, "sites": [["Hf", "2a", 0, 0, 0], ["Hf", "4i", 0, 0, 0.2969], ["Cu", "4h", 0, 0.1743, 0.5], ["Cu", "8l", 0, 0.28, 0.135], ["Ga", "2d", 0.5, 0, 0.5], ["Ga", "8l", 0, 0.3583, 0.3424]], "relaxed_in": "r²SCAN", "starting_structure": "a guess, made by putting other elements into another crystal's structure, and relaxing or resizing it with learned potentials"}, "values": {"plasma_frequency_eV": 3.5, "rms_fermi_velocity_1e5_m_per_s": 4.37, "resistivity_times_mean_free_path_1e-16_ohm_m2": 19.0, "lowest_plasma_frequency_eV": 2.99, "highest_plasma_frequency_eV": 4.02, "resistivity_times_mean_free_path_along_best_axis_1e-16_ohm_m2": 15.2, "resistivity_times_mean_free_path_along_worst_axis_1e-16_ohm_m2": 22.4}, "ground_state": {"method": "r²SCAN", "program": "dft", "energy_above_hull_meV_per_atom": 13, "magnetic_order": "none"}, "notes_on_the_results": {"notes": ["The plasma frequency is 4.02 eV along a, 3.42 along b and 2.99 along c, with a root mean square of 3.50. On their own k-mesh, these sums have 0.36 states per eV and atom at the Fermi level.", "The resistivity times λ is 15.2 × 10⁻¹⁶ Ω m² along a, 21.0 along b and 22.4 along c, with a harmonic mean of 19.0."]}, "run_times": {"this_property": ["r²SCAN single point with band energies, 13 runs (14 atoms, 288 k-points): from 18 s (bands at 76 k-points) to 97 s (bands at 576 k-points) on 16 vCPUs, summing to 12 min.", "BoltzTraP2, band interpolation and Boltzmann transport, 4 runs (14 atoms, 6 bands): from 6 s (76 irreducible k-points) to 13 s (1,151 irreducible k-points) on 4 vCPUs (AMD EPYC), summing to 33 s.", "BoltzTraP2, band interpolation and Boltzmann transport (14 atoms, 6 bands, 3,278 irreducible k-points): 53 s on 32 vCPUs (AMD EPYC).", "Together these used 3.8 vCPU-hours."]}}